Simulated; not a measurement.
{"series": "Core-level shifts of Ga in silicon", "what_changes": "its site, its partner and the charge", "about": "These values are gathered from the members' own records, and the series may have further members that aren't given here. A pair of members is compared in the methods that have both. The methods disagree on it if two put it in opposite orders, each by more than any stated margin, and it's otherwise too close to tell if one is within that margin. Signs are counted likewise. A percentage is null where the mean size is within the margin. Agreement between methods doesn't show that they're right.", "quantities": [{"quantity": "its Ga 2p shift, against the line of Ga_Si(-1) in the same crystal, in eV", "methods_and_checks": ["Each is a ΔSCF shift in VASP, with a whole core hole, on r²SCAN's structure in a cell of 216 sites, and is positive for a higher binding energy. A small v is a vacancy. This method missed its lab check: r²SCAN's shifts of hosts' atoms were a mean 56% off those measured for the same bonds at surfaces, at interfaces and in films, mostly too large at charged defects and too small at neutral ones, and its shifts of guests were 89% off. That of Si–H in silicon had the wrong sign, and no metal's line was checked. With one k-point, atoms that should be alike beside a deep defect in silicon can differ in their places and shifts, and the most shifted of them is the one given. "], "members": [{"member": "As_Si–Ga_Si(0)", "note": "The Ga has 3 Si at 2.38 Å and 1 As at 2.49 Å.", "r²SCAN": 0.71, "HSE06": 0.72, "PBEsol": 0.65}, {"member": "Au_Si–Ga_Si(-2)", "note": "The Ga has 3 Si at 2.38 to 2.39 Å and 1 Au at 2.61 Å. With the hole the lowest empty level lies only 0.19 eV in r²SCAN and 0.13 eV in PBEsol above the highest filled one, at this k-point. So some charge may have fallen towards that hole, or another final state may lie close by, and this shift is less sure.", "r²SCAN": 0.27, "HSE06": 0.35, "PBEsol": 0.19}, {"member": "Bi_Si–Ga_Si(0)", "note": "The Ga has 3 Si at 2.36 Å and 1 Bi at 2.67 Å.", "r²SCAN": 0.67, "HSE06": 0.69, "PBEsol": 0.62}, {"member": "C_Si–Ga_Si(-1)", "note": "The Ga has 1 C at 2.15 Å and 3 Si at 2.44 Å.", "r²SCAN": 0.39, "HSE06": 0.41, "PBEsol": 0.35}, {"member": "Ga_Si–C_i(-1)", "note": "The Ga has 4 Si at 2.40 to 2.60 Å.", "r²SCAN": 0.46, "HSE06": 0.49, "PBEsol": 0.42}, {"member": "Ga_Si–Cu_i(0)", "note": "The Ga has 4 Si at 2.33 to 2.45 Å and 1 Cu at 2.39 Å.", "r²SCAN": 0.64, "HSE06": 0.65, "PBEsol": 0.59}, {"member": "Ga_Si–F_i(0)", "note": "The Ga has 1 F at 1.99 Å and 3 Si at 2.35 to 2.36 Å.", "r²SCAN": 1.05, "HSE06": 1.06, "PBEsol": 0.93}, {"member": "Ga_Si–Ge_Si(-1)", "note": "The Ga has 3 Si at 2.38 Å and 1 Ge at 2.42 Å.", "r²SCAN": 0.03, "HSE06": 0.03, "PBEsol": 0.03}, {"member": "Ga_Si–H_i(0)", "note": "The Ga has 1 H at 1.72 Å and 3 Si at 2.35 to 2.37 Å.", "r²SCAN": 1.03, "HSE06": 1.05, "PBEsol": 0.93}, {"member": "Ga_Si–Li_i(0)", "note": "The Ga has 4 Si at 2.34 to 2.44 Å and 1 Li at 2.39 Å.", "r²SCAN": 0.58, "HSE06": 0.59, "PBEsol": 0.54}, {"member": "Ga_Si–N_Si(0)", "note": "The Ga has 3 Si at 2.37 to 2.38 Å and 1 N at 2.93 Å.", "r²SCAN": 1.24, "HSE06": 1.32, "PBEsol": 1.09}, {"member": "Ga_Si–Na_i(0)", "note": "The Ga has 4 Si at 2.33 to 2.48 Å and 1 Na at 2.50 Å.", "r²SCAN": 0.57, "HSE06": 0.59, "PBEsol": 0.53}, {"member": "Ga_Si–Ni_i(-1)", "note": "The Ga has 4 Si at 2.39 Å and 1 Ni at 3.06 Å.", "r²SCAN": 0.07, "HSE06": 0.07, "PBEsol": 0.06}, {"member": "Ga_Si–Pt_Si(+1)", "note": "The Ga has 3 Si at 2.40 Å and 1 Pt at 2.48 Å. With the hole the far atoms feel only part of the charge that they do of a hole in the perfect crystal (75% in PBEsol). So some charge may have fallen towards that hole, or another final state may lie close by, and this shift is less sure.", "r²SCAN": 1.04, "HSE06": 1.16, "PBEsol": 0.92}, {"member": "Ga_Si–Pt_Si(-1)", "note": "The Ga has 3 Si at 2.39 to 2.41 Å and 1 Pt at 2.49 Å. In the search for starts, another spin was too close to this closed shell to tell which is lower. With the hole the far atoms feel only part of the charge that they do of a hole in the perfect crystal (71% in r²SCAN). So some charge may have fallen towards that hole, or another final state may lie close by, and this shift is less sure.", "r²SCAN": 0.35, "HSE06": 0.42, "PBEsol": 0.29}, {"member": "Ga_Si–S_Si(+1)", "note": "The Ga has 3 Si at 2.37 Å and 1 S at 2.64 Å.", "r²SCAN": 1.4, "HSE06": 1.43, "PBEsol": 1.26}, {"member": "Ga_Si–Sb_Si(0)", "note": "The Ga has 3 Si at 2.36 Å and 1 Sb at 2.60 Å.", "r²SCAN": 0.63, "HSE06": 0.64, "PBEsol": 0.58}, {"member": "Ga_Si–Se_Si(+1)", "note": "The Ga has 3 Si at 2.37 Å and 1 Se at 2.65 Å.", "r²SCAN": 1.33, "HSE06": 1.36, "PBEsol": 1.21}, {"member": "Ga_Si–Te_Si(+1)", "note": "The Ga has 3 Si at 2.36 Å and 1 Te at 2.72 Å.", "r²SCAN": 1.24, "HSE06": 1.26, "PBEsol": 1.14}, {"member": "Ga_Si–Zn_Si(-1)", "note": "The Ga has 3 Si at 2.37 Å and 1 Zn at 2.88 Å. With the hole the far atoms feel only part of the charge that they do of a hole in the perfect crystal (62% in r²SCAN, 74% in HSE06 and 57% in PBEsol). So some charge may have fallen towards that hole, or another final state may lie close by, and this shift is less sure.", "r²SCAN": 0.73, "HSE06": 0.89, "PBEsol": 0.59}, {"member": "Ga_Si–v_Si(+1)", "note": "The Ga has 3 Si at 2.37 Å.", "r²SCAN": 1.37, "HSE06": 1.46, "PBEsol": 1.22}, {"member": "Ga_i(+1)", "note": "The Ga has 10 Si at 2.49 to 2.78 Å.", "r²SCAN": 1.75, "HSE06": 1.79, "PBEsol": 1.58}], "agreement": {"margin": 0.1, "all methods": {"on_each_member's_sign": {"agree": 20, "disagree": 0, "too_close_to_tell": 2}, "on_each_pair's_order": {"agree": 193, "disagree": 0, "too_close_to_tell": 38}}, "HSE06 against r²SCAN": {"on_each_member's_sign": {"agree": 20, "disagree": 0, "too_close_to_tell": 2}, "on_each_pair's_order": {"agree": 196, "disagree": 0, "too_close_to_tell": 35}, "mean_difference": 0.04, "mean_absolute_difference_as_percent_of_the_mean_size": 5.0, "mean_absolute_difference_in_changes_between_members_as_percent_of_their_mean_size": 8.1}, "PBEsol against r²SCAN": {"on_each_member's_sign": {"agree": 20, "disagree": 0, "too_close_to_tell": 2}, "on_each_pair's_order": {"agree": 198, "disagree": 0, "too_close_to_tell": 33}, "mean_difference": -0.0832, "mean_absolute_difference_as_percent_of_the_mean_size": 10.4, "mean_absolute_difference_in_changes_between_members_as_percent_of_their_mean_size": 10.7}}}]}